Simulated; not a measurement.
{"property": "migration barrier, by several methods", "host": "AlAs", "host_structure": "zinc-blende", "defect": "interstitial S", "charge": -2, "unpaired_electrons": 0, "definition": "The highest point of the lowest path that was found on which the guest can travel without end in at least one direction, counted from the defect's lowest form (a form is a relaxed local minimum), at a fixed charge and spin. As for diffusion in equilibrium, the path needn't pass through that form, though a guest that starts there has to get out of it first. The guest may take a host atom's site while that atom stays beside it (within 3.3 Å for the lowest form, unless the path has a lower one, and about 4.7 Å on the way, or 0.3 Å more in the larger cell). It leaves out the energy to form the defect, and any trapping at others. That path is r²SCAN's, for travel in all three dimensions. A rough first look in r²SCAN tried the charges +2, 0 and −2. This one was taken as the lowest of those over part of the gap. It needn't be the stable one at a given Fermi level.", "in_every_method": "The structures are r²SCAN's, in fixed supercells on the host's r²SCAN lattice, and the other methods' values are at those. A method shares the doubts of those that it builds on. There is no zero-point, thermal or spin–orbit term, and the two functionals have no added dispersion term. The values are for supercells with no spin polarisation, and a state with opposite moments on two parts of the defect can be lower. A charged cell has a uniform background, and no correction, which would nearly cancel in a barrier.", "check_against_measurements": "The measured barriers were of guests and vacancies, mostly in silicon, all under 2.1 eV, and none of a halogen. RPA+ and CCSD(T) came no nearer than r²SCAN. The search can miss a lower form or path, which no later method would mend, and a measured barrier can include trapping or be along a harder direction.", "methods": [{"method": "r²SCAN", "program": "dft", "how": "Plane-wave PAW DFT, on the host's r²SCAN lattice, with the supercell fixed and all atoms free. Forms were relaxed from many starts and joined by climbing-image elastic bands, in r²SCAN at 420 eV, in 64 sites with 2×2×2 k-points. The search then went on from its low forms and hops in 216 sites with one mean-value k-point. In all it took 90 relaxations and 72 bands in r²SCAN. r²SCAN's barrier is from single points on the deciding structures, at 520 eV with 2×2×2 k-points. Those runs were made earlier, and aren't among the times below.", "known_error": "It missed 20 measured barriers in covalent semiconductors by 0.11 eV on average (at worst 0.75 too low).", "barrier_eV": 1.48}, {"method": "HSE06", "program": "dft", "how": "r²SCAN's value, plus the change from r²SCAN to HSE06 in self-consistent single points, in 64 sites at 520 eV with 2×2×2 k-points.", "known_error": "It missed 20 measured barriers in covalent semiconductors by 0.14 eV on average (at worst 0.76 too low).", "doubts": ["Some of these results are doubtful; see the notes after them."], "barrier_eV": 1.43, "notes_on_the_results": {"doubts": ["r²SCAN's value in the smaller cell, where this and the later corrections are taken, differs from the larger cell's by 0.24 eV."]}}, {"method": "RPA+ on r²SCAN's orbitals", "program": "dft", "how": "r²SCAN's value, plus the change from r²SCAN to exact exchange with random-phase correlation and a local short-range correction, evaluated once on r²SCAN's orbitals. That is for the whole cell of 64 sites at 500 eV, without the cores' correlation, at the one k-point (½, ½, 0).", "known_error": "It missed 19 measured barriers in covalent semiconductors by 0.11 eV on average (at worst 0.78 too low). Another k-point moved its change by up to 0.24 eV in a test with a small gap, and by 0.03 or less in four others.", "barrier_eV": 1.46, "each_run_with_its_scf": ["17.3 minutes on 32 vCPUs, with 19 GiB", "17.1 minutes on 32 vCPUs, with 19 GiB"]}, {"method": "RPA+ on HSE06's orbitals", "program": "dft", "how": "HSE06's value, plus the change from HSE06 to exact exchange with random-phase correlation and a local short-range correction, evaluated once on HSE06's orbitals. That is for the whole cell of 64 sites at 500 eV, without the cores' correlation, at the one k-point (½, ½, 0).", "known_error": "It missed 20 measured barriers in covalent semiconductors by 0.11 eV on average (at worst 0.77 too low). Other k-points moved its change by up to 0.05 eV in five hops in Si and Ge.", "barrier_eV": 1.44, "each_run_with_its_scf": ["20.9 minutes on 32 vCPUs, with 25 GiB", "19.3 minutes on 32 vCPUs, with 25 GiB"]}, {"method": "CCSD(T) embedded in RPA+", "program": "dft", "how": "The value in RPA+ on HSE06's orbitals, plus the change when coupled cluster with singles, doubles and perturbative triples replaces it for 44 electrons on and around 1 S, 2 As and 8 Al, in the same cell and at the same k-point. It keeps about 8 to 11 virtual natural orbitals for each occupied one, with an MP2 correction for more. The rest of the crystal stays in RPA+.", "known_error": "It missed 20 measured barriers in covalent semiconductors by 0.11 eV on average (at worst 0.73 too low). A larger region or more virtual orbitals moved it by up to 0.03 eV in five simple closed-shell hops.", "barrier_eV": 1.42, "each_run_with_its_scf_and_rpa": ["38.7 minutes on 32 vCPUs, with 40 GiB", "41.7 minutes on 32 vCPUs, with 40 GiB"]}], "warnings_in_those_runs": {"correlation_precision": "With these settings, the correlated method runs partly below double precision."}, "structures": {"about": "r²SCAN's places in the smaller cell, in Å, of the atoms near the change, at the minimum and then at the saddle, where like atoms are paired by nearness. The saddle needn't lie beside the minimum, so the arrows needn't show a single hop, and an atom's periodic image may be nearer to the guest than the place that is shown. A star marks CCSD(T)'s region.", "unit_cell_ang": [[5.678, 0.0, 0.0], [0.0, 5.678, 0.0], [0.0, 0.0, 5.678]], "supercell_ang": [[0.0, -11.356, 0.0], [-11.356, 0.0, 0.0], [0.0, 0.0, -11.356]], "atoms": ["S* 0.00 0.00 0.00 → -0.01 0.64 -2.20", "As* 0.00 0.00 -3.04 → -0.86 -1.26 -4.10", "Al* 1.33 1.33 -1.33 → 1.56 1.69 -1.15", "Al* -1.33 -1.33 -1.33 → -1.36 -1.29 -1.66", "Al* -1.33 1.33 1.33 → -1.41 1.41 1.44", "Al* 1.33 -1.34 1.34 → 1.37 -1.41 1.43", "Al* 1.43 -1.43 -4.32 → 1.44 -1.67 -4.51", "Al* -1.43 1.43 -4.32 → -1.36 1.18 -4.13", "Al* -1.43 -4.25 -4.25 → -1.39 -4.00 -4.29", "Al* -1.43 -1.43 -7.03 → -1.39 -1.46 -6.84", "As* 0.00 -2.88 -5.68 → 0.21 -3.18 -6.02", "As -3.03 0.00 0.00 → -2.80 -0.01 -0.03", "As 3.04 0.00 0.00 → 2.85 0.01 0.05", "As 0.01 3.04 0.00 → -0.01 2.98 0.14", "As 0.00 0.00 3.04 → -0.04 -0.03 2.91", "As 0.00 -3.04 0.00 → -0.03 -2.76 -0.08", "As -2.88 0.00 -5.68 → -3.01 0.10 -5.76", "As -2.80 -2.81 -2.81 → -3.01 -2.92 -2.74"]}, "run_times": ["r²SCAN single point, in the DFT code, 2 runs (65 atoms): 23 to 29 s each on 16 vCPUs (AMD EPYC).", "HSE06 single point, in the DFT code, 2 runs (65 atoms): 118 to 149 s each on 16 vCPUs (AMD EPYC).", "RPA+ single point on r²SCAN's orbitals, in the DFT code, 2 runs (65 atoms): 1,026 to 1,040 s each on 32 vCPUs (AMD EPYC).", "RPA+ single point on HSE06's orbitals, in the DFT code, 2 runs (65 atoms): 1,158 to 1,256 s each on 32 vCPUs (AMD EPYC).", "CCSD(T) within RPA+ single point on HSE06's orbitals, in the DFT code, 2 runs (65 atoms): 2,322 to 2,503 s each on 32 vCPUs (AMD EPYC)."]}